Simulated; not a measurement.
{"formula": "KLuP2S6", "space_group": "P-1", "property": "orbital make-up of the electronic states", "method": {"name": "r²SCAN, with Löwdin's projections of the states", "program": "our DFT code", "known_error": "In our tests on 61 crystals, our DFT code and VASP agreed within 0.05 eV on a centre and 1 point on a share nine times in ten, but another choice of orbitals often changes a share by 10 to 60% of itself, and typically moves a centre by 0.1 eV, or by 0.3 for an early metal's d and 0.7 for a metal's p."}, "notes": ["Our DFT code projects the states on free atoms' orbitals, made orthogonal by Löwdin's method, and our own script averages over energy, so counts and shares are approximate.", "A shell's centre is the mean energy of the middle 80% of its filled states, over all its element's atoms, and its marks are the means around their 10% and 90% points. Its count includes its share of the bonds, so a formally empty shell has one too.", "Energies are from the valence-band top, and states are counted down to −12 eV, or −17 for K 3p, Lu 5d, P 3p and S 3p. A shell may have gaps between its marks, so its centre is a mean and needn't be a level. Weight in a distant band can pull a mark far out, and the centre too.", "The shares of the highest filled and the lowest empty state are means over any states that are degenerate with them. Those within 0.3 eV can differ, since a flatter band nearby can outweigh that state.", "The rest of the states lies in shells that aren't named, such as most elements' outer s, or in no orbital, as between the atoms. Most metals' empty p shells aren't projected on, so their neighbours' counts and shares take in part of that weight.", "The d shell of Lu is wide enough to take in part of the neighbours' states, so its weight in the filled states can be too high.", "r²SCAN puts Lu's filled 4f levels too high, so their centre is too shallow.", "These states are calculated without spin–orbit coupling, which would split Lu 4f.", "The remaining notes are on the crystal's structure and ground state.", "The gap in r²SCAN is typically 20 to 30% too narrow, by our tests."], "values": {"filled_shells": {"K 3p": {"electrons_per_atom": 6.0, "centre_eV": -12.53, "lower_mark_eV": -12.9, "upper_mark_eV": -12.3}, "Lu 5d": {"electrons_per_atom": 1.7, "centre_eV": null, "lower_mark_eV": null, "upper_mark_eV": -0.8}, "Lu 4f": {"electrons_per_atom": 14.0, "centre_eV": -4.15, "lower_mark_eV": -4.2, "upper_mark_eV": -4.1}, "P 3p": {"electrons_per_atom": 2.9, "centre_eV": null, "lower_mark_eV": null, "upper_mark_eV": -2.7}, "S 3p": {"electrons_per_atom": 4.6, "centre_eV": -2.13, "lower_mark_eV": -5.5, "upper_mark_eV": -0.5}}, "shares_within_0.3_eV_of_the_valence_band_top_percent": {"S 3p": 91, "Lu 5d": 3, "P 3p": 3, "the rest": 4}, "shares_within_0.3_eV_of_the_conduction_band_bottom_percent": {"Lu 5d": 32, "S 3p": 26, "P 3p": 13, "the rest": 29}, "shares_of_the_highest_filled_state_percent": {"S 3p": 96, "Lu 5d": 1, "P 3p": 1, "the rest": 2}, "shares_of_the_lowest_empty_state_percent": {"Lu 5d": 34, "S 3p": 25, "P 3p": 15, "the rest": 25}}, "structure": {"cell": {"a": 6.989, "b": 7.197, "c": 9.535, "alpha": 86.08, "beta": 86.54, "gamma": 89.1}, "sites": [["K", "2i", 0.0141, 0.0963, 0.248], ["Lu", "2i", 0.4499, 0.6128, 0.2267], ["P", "2i", 0.158, 0.5211, 0.5166], ["P", "2i", 0.4446, 0.8904, 0.9367], ["S", "2i", 0.1778, 0.4882, 0.7287], ["S", "2i", 0.2047, 0.7897, 0.0447], ["S", "2i", 0.2267, 0.7765, 0.43], ["S", "2i", 0.3143, 0.332, 0.4103], ["S", "2i", 0.352, 0.3169, 0.0456], ["S", "2i", 0.4189, 0.0181, 0.7456]], "relaxed_in": "r²SCAN", "starting_structure": "a guess, made by putting other elements into another crystal's structure, and relaxing or resizing it with learned potentials"}, "ground_state": {"method": "r²SCAN", "program": "our DFT code", "energy_above_hull_meV_per_atom": 0, "magnetic_order": "none"}, "notes_on_the_results": {"notes": ["Part of Lu 5d lies far down, among the s bands, which pull its lower mark down to −12.9 eV, and can pull its centre too, which comes out at −3.67 eV, so neither is given as a value.", "Part of P 3p lies far down, among the s bands, which pull its lower mark down to −12.8 eV, and can pull its centre too, which comes out at −6.94 eV, so neither is given as a value.", "The highest energy at which K 3p holds most of the states is −12.50 eV, with no empty range between that and the next filled states."]}, "run_times": {"this_property": ["Our DFT code, r²SCAN single point with density of states (20 atoms, 48 k-points, 384-point k-mesh for the density of states): 2.3 min on 16 vCPUs (Intel Xeon)."]}}